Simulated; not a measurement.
{"series": "Ordered monolayers: R = 1H,1H,2H,2H-perfluorodecyl; R–PO(OH)₂ → RPO₃* + H₂", "what_changes": "the face", "about": "These values are gathered from the members' own records, and the series may have further members that aren't given here. A pair of members is compared in the methods that have both. The methods disagree on it if two put it in opposite orders, each by more than any stated margin, and it's otherwise too close to tell if one is within that margin. Signs are counted likewise. A percentage is null where the mean size is within the margin. Agreement between methods doesn't show that they're right.", "quantities": [{"quantity": "the energy of the equation, per molecule, in eV", "methods_and_checks": ["Plane-wave PAW DFT in VASP 6.6.1, at 0 K with no vibrations. rev-vdW-DF2 relaxed the structures, and r²SCAN+rVV10, optB88-vdW and BEEF-vdW are single points on those. Each member's value is that of its density nearest to close packing, of up to three, leaving out any so crowded that a sparser layer is over 0.1 eV lower per molecule and lower even per area, and if possible any with an unbound molecule. Its note gives that density, which also moves its values. These calculations missed our marks against measured monolayers, as their changes of work function are off by 69 to 87%, mostly too negative, and their energies are unchecked. A second, harder search of 55 random layers found a packing over 0.1 eV lower for 3 of them, by up to 0.3 eV (16%). It moved their changes of work function, which depend strongly on the packing, by about 0.14 eV (12%) on average, and by up to 1.6 eV."], "members": [{"member": "bare Ag(111)", "note": "At 3.47 molecules per nm².", "rev-vdW-DF2": -0.54, "r²SCAN+rVV10": -1.02, "optB88-vdW": -1.22, "BEEF-vdW": -0.61}, {"member": "bare Al(111)", "note": "At 3.63 molecules per nm². This slab is thin: in single points with six more planes, three layers bound 0.05 to 0.14 eV (3 to 4%) more weakly, and their changes of work function were up to 0.1 eV (8%) more negative.", "rev-vdW-DF2": -3.87, "r²SCAN+rVV10": -4.19, "optB88-vdW": -4.62, "BEEF-vdW": -3.85}, {"member": "bare Au(111)", "note": "At 3.43 molecules per nm².", "rev-vdW-DF2": 0.52, "r²SCAN+rVV10": 0.29, "optB88-vdW": -0.03, "BEEF-vdW": 0.77}, {"member": "bare Co(0001)", "note": "At 3.17 molecules per nm².", "rev-vdW-DF2": -1.92, "r²SCAN+rVV10": -2.4, "optB88-vdW": -2.53, "BEEF-vdW": -1.61}, {"member": "bare Cu(100)", "note": "At 3.16 molecules per nm².", "rev-vdW-DF2": -1.89, "r²SCAN+rVV10": -2.51, "optB88-vdW": -2.54, "BEEF-vdW": -1.68}, {"member": "bare Cu(111)", "note": "At 3.04 molecules per nm².", "rev-vdW-DF2": -1.22, "r²SCAN+rVV10": -1.71, "optB88-vdW": -1.82, "BEEF-vdW": -1.07}, {"member": "bare Ir(111)", "note": "At 3.14 molecules per nm². ", "rev-vdW-DF2": -1.48, "r²SCAN+rVV10": -1.88, "optB88-vdW": -1.98, "BEEF-vdW": -1.22}, {"member": "bare Mo(110)", "note": "At 3.58 molecules per nm².", "rev-vdW-DF2": -3.97, "r²SCAN+rVV10": -4.31, "optB88-vdW": -4.55, "BEEF-vdW": -3.76}, {"member": "bare Ni(111)", "note": "At 3.21 molecules per nm².", "rev-vdW-DF2": -1.49, "r²SCAN+rVV10": -2.24, "optB88-vdW": -2.1, "BEEF-vdW": -1.27}, {"member": "bare NiAl(110)", "note": "At 3.46 molecules per nm². The molecules have pulled 1 Al a cell out of the face, so they may go on to etch it.", "rev-vdW-DF2": -3.47, "r²SCAN+rVV10": -3.73, "optB88-vdW": -4.27, "BEEF-vdW": -3.31}, {"member": "bare Pt(111)", "note": "At 3.00 molecules per nm².", "rev-vdW-DF2": -0.46, "r²SCAN+rVV10": -0.9, "optB88-vdW": -1.01, "BEEF-vdW": -0.11}, {"member": "bare Rh(111)", "note": "At 3.22 molecules per nm².", "rev-vdW-DF2": -1.51, "r²SCAN+rVV10": -1.89, "optB88-vdW": -2.06, "BEEF-vdW": -1.28}, {"member": "bare Ru(0001)", "note": "At 3.17 molecules per nm².", "rev-vdW-DF2": -2.57, "r²SCAN+rVV10": -2.96, "optB88-vdW": -3.1, "BEEF-vdW": -2.3}, {"member": "bare RuAl(110)", "note": "At 3.19 molecules per nm². The molecules have pulled 1 Al a cell out of the face, so they may go on to etch it.", "rev-vdW-DF2": -3.12, "r²SCAN+rVV10": -3.35, "optB88-vdW": -3.85, "BEEF-vdW": -2.9}, {"member": "bare Ta(110)", "note": "At 3.26 molecules per nm².", "rev-vdW-DF2": -4.78, "r²SCAN+rVV10": -5.35, "optB88-vdW": -5.38, "BEEF-vdW": -4.64}, {"member": "bare TiN(100)", "note": "At 3.20 molecules per nm².", "rev-vdW-DF2": -3.74, "r²SCAN+rVV10": -4.27, "optB88-vdW": -4.44, "BEEF-vdW": -3.69}, {"member": "bare W(110)", "note": "At 3.54 molecules per nm².", "rev-vdW-DF2": -3.94, "r²SCAN+rVV10": -4.32, "optB88-vdW": -4.57, "BEEF-vdW": -3.76}], "agreement": {"margin": 0.1, "all methods": {"on_each_member's_sign": {"agree": 16, "disagree": 0, "too_close_to_tell": 1}, "on_each_pair's_order": {"agree": 125, "disagree": 0, "too_close_to_tell": 11}}, "r²SCAN+rVV10 against rev-vdW-DF2": {"on_each_member's_sign": {"agree": 17, "disagree": 0}, "on_each_pair's_order": {"agree": 125, "disagree": 0, "too_close_to_tell": 11}, "mean_difference": -0.429, "mean_absolute_difference_as_percent_of_the_mean_size": 18.0, "mean_absolute_difference_in_changes_between_members_as_percent_of_their_mean_size": 9.2}, "optB88-vdW against rev-vdW-DF2": {"on_each_member's_sign": {"agree": 16, "disagree": 0, "too_close_to_tell": 1}, "on_each_pair's_order": {"agree": 128, "disagree": 0, "too_close_to_tell": 8}, "mean_difference": -0.625, "mean_absolute_difference_as_percent_of_the_mean_size": 26.2, "mean_absolute_difference_in_changes_between_members_as_percent_of_their_mean_size": 5.5}, "BEEF-vdW against rev-vdW-DF2": {"on_each_member's_sign": {"agree": 17, "disagree": 0}, "on_each_pair's_order": {"agree": 126, "disagree": 0, "too_close_to_tell": 10}, "mean_difference": 0.186, "mean_absolute_difference_as_percent_of_the_mean_size": 8.2, "mean_absolute_difference_in_changes_between_members_as_percent_of_their_mean_size": 6.7}}}, {"quantity": "the change of work function, in eV", "methods_and_checks": ["Plane-wave PAW DFT in VASP 6.6.1, at 0 K with no vibrations. rev-vdW-DF2 relaxed the structures, and r²SCAN+rVV10, optB88-vdW and BEEF-vdW are single points on those. Each member's value is that of its density nearest to close packing, of up to three, leaving out any so crowded that a sparser layer is over 0.1 eV lower per molecule and lower even per area, and if possible any with an unbound molecule. Its note gives that density, which also moves its values. These calculations missed our marks against measured monolayers, as their changes of work function are off by 69 to 87%, mostly too negative, and their energies are unchecked. A second, harder search of 55 random layers found a packing over 0.1 eV lower for 3 of them, by up to 0.3 eV (16%). It moved their changes of work function, which depend strongly on the packing, by about 0.14 eV (12%) on average, and by up to 1.6 eV."], "members": [{"member": "bare Ag(111)", "note": "At 3.47 molecules per nm².", "rev-vdW-DF2": 2.12, "r²SCAN+rVV10": 2.29, "optB88-vdW": 2.18, "BEEF-vdW": 2.43}, {"member": "bare Al(111)", "note": "At 3.63 molecules per nm². This slab is thin: in single points with six more planes, three layers bound 0.05 to 0.14 eV (3 to 4%) more weakly, and their changes of work function were up to 0.1 eV (8%) more negative.", "rev-vdW-DF2": 0.93, "r²SCAN+rVV10": 0.86, "optB88-vdW": 1.01, "BEEF-vdW": 1.08}, {"member": "bare Au(111)", "note": "At 3.43 molecules per nm².", "rev-vdW-DF2": 1.88, "r²SCAN+rVV10": 2.13, "optB88-vdW": 1.95, "BEEF-vdW": 2.22}, {"member": "bare Co(0001)", "note": "At 3.17 molecules per nm².", "rev-vdW-DF2": -0.07, "r²SCAN+rVV10": -0.13, "optB88-vdW": -0.01, "BEEF-vdW": 0.15}, {"member": "bare Cu(100)", "note": "At 3.16 molecules per nm².", "rev-vdW-DF2": 1.64, "r²SCAN+rVV10": 1.7, "optB88-vdW": 1.67, "BEEF-vdW": 1.87}, {"member": "bare Cu(111)", "note": "At 3.04 molecules per nm².", "rev-vdW-DF2": 1.21, "r²SCAN+rVV10": 1.23, "optB88-vdW": 1.29, "BEEF-vdW": 1.41}, {"member": "bare Ir(111)", "note": "At 3.14 molecules per nm². ", "rev-vdW-DF2": 0.32, "r²SCAN+rVV10": 0.43, "optB88-vdW": 0.4, "BEEF-vdW": 0.55}, {"member": "bare Mo(110)", "note": "At 3.58 molecules per nm².", "rev-vdW-DF2": -0.14, "r²SCAN+rVV10": -0.18, "optB88-vdW": -0.07, "BEEF-vdW": 0.1}, {"member": "bare Ni(111)", "note": "At 3.21 molecules per nm².", "rev-vdW-DF2": 0.8, "r²SCAN+rVV10": 1.04, "optB88-vdW": 0.87, "BEEF-vdW": 1.04}, {"member": "bare NiAl(110)", "note": "At 3.46 molecules per nm². The molecules have pulled 1 Al a cell out of the face, so they may go on to etch it.", "rev-vdW-DF2": -0.51, "r²SCAN+rVV10": -0.62, "optB88-vdW": -0.49, "BEEF-vdW": -0.41}, {"member": "bare Pt(111)", "note": "At 3.00 molecules per nm².", "rev-vdW-DF2": 0.57, "r²SCAN+rVV10": 0.66, "optB88-vdW": 0.63, "BEEF-vdW": 0.79}, {"member": "bare Rh(111)", "note": "At 3.22 molecules per nm².", "rev-vdW-DF2": 1.05, "r²SCAN+rVV10": 1.24, "optB88-vdW": 1.13, "BEEF-vdW": 1.32}, {"member": "bare Ru(0001)", "note": "At 3.17 molecules per nm².", "rev-vdW-DF2": 0.79, "r²SCAN+rVV10": 0.9, "optB88-vdW": 0.87, "BEEF-vdW": 1.04}, {"member": "bare RuAl(110)", "note": "At 3.19 molecules per nm². The molecules have pulled 1 Al a cell out of the face, so they may go on to etch it.", "rev-vdW-DF2": -0.42, "r²SCAN+rVV10": -0.45, "optB88-vdW": -0.4, "BEEF-vdW": -0.3}, {"member": "bare Ta(110)", "note": "At 3.26 molecules per nm².", "rev-vdW-DF2": -0.88, "r²SCAN+rVV10": -1.07, "optB88-vdW": -0.83, "BEEF-vdW": -0.76}, {"member": "bare TiN(100)", "note": "At 3.20 molecules per nm².", "rev-vdW-DF2": 2.74, "r²SCAN+rVV10": 2.97, "optB88-vdW": 2.8, "BEEF-vdW": 2.93}, {"member": "bare W(110)", "note": "At 3.54 molecules per nm².", "rev-vdW-DF2": 0.26, "r²SCAN+rVV10": 0.21, "optB88-vdW": 0.34, "BEEF-vdW": 0.43}], "agreement": {"margin": 0.3, "all methods": {"on_each_member's_sign": {"agree": 13, "disagree": 0, "too_close_to_tell": 4}, "on_each_pair's_order": {"agree": 115, "disagree": 0, "too_close_to_tell": 21}}, "r²SCAN+rVV10 against rev-vdW-DF2": {"on_each_member's_sign": {"agree": 14, "disagree": 0, "too_close_to_tell": 3}, "on_each_pair's_order": {"agree": 117, "disagree": 0, "too_close_to_tell": 19}, "mean_difference": 0.0541, "mean_absolute_difference_as_percent_of_the_mean_size": 12.4, "mean_absolute_difference_in_changes_between_members_as_percent_of_their_mean_size": 13.5}, "optB88-vdW against rev-vdW-DF2": {"on_each_member's_sign": {"agree": 14, "disagree": 0, "too_close_to_tell": 3}, "on_each_pair's_order": {"agree": 118, "disagree": 0, "too_close_to_tell": 18}, "mean_difference": 0.0618, "mean_absolute_difference_as_percent_of_the_mean_size": 6.4, "mean_absolute_difference_in_changes_between_members_as_percent_of_their_mean_size": 1.9}, "BEEF-vdW against rev-vdW-DF2": {"on_each_member's_sign": {"agree": 13, "disagree": 0, "too_close_to_tell": 4}, "on_each_pair's_order": {"agree": 117, "disagree": 0, "too_close_to_tell": 19}, "mean_difference": 0.212, "mean_absolute_difference_as_percent_of_the_mean_size": 22.0, "mean_absolute_difference_in_changes_between_members_as_percent_of_their_mean_size": 6.5}}}]}